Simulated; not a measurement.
{"formula": "Sr5MnN5", "space_group": "C2/m", "property": "Bader charges", "method": {"name": "r²SCAN, with Bader's analysis of the density", "program": "our DFT code", "known_error": "In our tests on over 100 crystals, our DFT code's and VASP's mean charges of an element differed by 0.01 e in the median, and by about 0.3 e at most, in perchlorates, where our DFT code's match a calculation with all the electrons."}, "notes": ["Sites are numbered by element in the order of the structure's list, and are given only where an element's atoms differ by 0.05 e or more.", "A Bader charge is not an oxidation state: in a salt it's usually smaller, and in an alloy it also counts how the atoms share the space.", "Our own script averages the atoms' charges, and gives any maximum of the density on a bond between two like atoms of a non-metal or metalloid to those atoms.", "The remaining notes are on the crystal's structure and ground state.", "r²SCAN can choose the wrong magnetic order, or give one to a crystal that really has none."], "caution": "The crystal's structure or ground state is in some doubt; see the notes after the results.", "structure": {"cell": {"a": 9.985, "b": 11.165, "c": 8.908, "beta": 110.56}, "sites": [["Sr", "4i", 0.0741, 0, 0.1986], ["Sr", "4i", 0.3354, 0, 0.0101], ["Sr", "4i", 0.3892, 0, 0.6135], ["Sr", "8j", 0.1733, 0.2685, 0.7584], ["Mn", "4g", 0, 0.2432, 0], ["N", "4i", 0.3432, 0, 0.3152], ["N", "8j", 0.0659, 0.3322, 0.169], ["N", "8j", 0.1326, 0.1487, 0.9868]], "relaxed_in": "r²SCAN", "starting_structure": "a guess, made by putting other elements into another crystal's structure, and relaxing or resizing it with learned potentials"}, "values": {"mean_charges_e": {"Sr": 1.37, "Mn": 1.52, "N": -1.61}, "charges_of_unlike_sites_e": {"Sr1": 1.34, "Sr2": 1.45, "Sr3": 1.35, "Sr4": 1.36, "N1": -1.97, "N2": -1.54, "N3": -1.49}, "mean_basin_volumes_Å3": {"Sr": 22.7, "Mn": 7.9, "N": 19.5}, "electrons_outside_the_atoms_per_formula_unit": 0.33}, "ground_state": {"method": "r²SCAN", "program": "our DFT code", "energy_above_hull_meV_per_atom": 0, "magnetic_order": "antiferromagnetic"}, "notes_on_the_results": {"notes": ["The density has maxima away from the nuclei, whose 0.33 electrons per formula unit belong to no atom.", "The basins leave out 6% of the cell, where the density is under 0.001 electrons per bohr³ or belongs to no atom.", "The remaining notes are on the crystal's structure and ground state.", "Calculated moments can open a gap as narrow as this crystal's in one that is really a metal, as r²SCAN's do in TaSe₂, though a real gap may also be wider."]}, "run_times": {"this_property": ["Our DFT code, r²SCAN single point with Bader charges (44 atoms, 100 k-points, spin-polarised): 4.2 min on 16 vCPUs (AMD EPYC)."]}}